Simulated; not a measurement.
{"material": "Pmn2₁ Cu₂CdSiSe₄(010) on Cmcm AgCuS(100)", "family": "junctions of semiconductors and insulators", "design": {"substrate": "AgCuS", "film": "Cu2CdSiSe4", "fit": 1}, "method": "One abrupt interface between two stoichiometric slabs in vacuum, at 0 K, with the film strained to the substrate. Indices are on the axes of each space group's standard setting. Each crystal was relaxed beforehand in r²SCAN+rVV10 in VASP. The learned potential PET-MAD ranked its faces and endings, and with D3 chose the arrangement, and but for magnetic metals and some other magnets set the film's thinning and inner displacements and each slab's far face, which DFT holds as they are. r²SCAN+rVV10 in our DFT code (PAW, 480 eV, dipole correction) relaxed up to 6 Å on each side of the interface, and the same atoms of each slab alone, for up to three pairs of endings. The values are those of the pair with the highest work of separation less the cost of its two cuts, which is the potential's less what the bare slabs gain in DFT. Band edges are those of the unstrained bulk crystals in HSE06, plus any spin–orbit shift from r²SCAN in VASP, lined up by the atoms' potentials in each slab's middle, and followed to the interface along any field there.", "check_against_measurements": {"summary": "The valence offsets were compared with published measurements on 103 pairs, whatever face was measured, and the conduction offsets on 40, many of them derived from measured gaps. They were 0.91 and 0.93 eV off (root mean square). Half of the valence offsets were within 0.38 eV, but 19 missed by over 1 eV, and the worst by 3.9 eV. Sorted afterwards, those with a face that is said to be made neutral by a partly filled plane, or with a warning of a field, did no better than predicting no change, and those with a gap of over 6 eV were about 1.2 eV off. The work and the dipole are unchecked. About a fifth of the library was added after this comparison: most of its magnets, ordered alloys and semimetals, every crystal of over 24 atoms, and those with Pr, Nd or a noble gas.", "properties": {"valence offset": {"bar": "missed, with a mean error in a change of 0.92 eV, against a bar of 0.35 and 1.76 for predicting no change", "least_change_taken_as_resolved": "0.95 eV"}, "conduction offset": {"bar": "missed, with a mean error in a change of 0.70 eV, against a bar of 0.35 and 1.42 for predicting no change", "least_change_taken_as_resolved": "0.95 eV"}}}, "warnings": ["Nothing tests how far the two crystals would react in time, or whether this interface could be grown. Other faces, endings or oxygen contents can give very different values."], "substrate": {"formula": "AgCuS", "space_group": "Cmcm", "lattice_lengths_A": [3.934, 6.718, 8.112], "face": "(100)", "cells_in_the_ending": 1, "outer_planes_before_relaxing": "Ag₂Cu₂S₂, Ag₂Cu₂S₂ at 2.0 Å", "on_the_relaxed_bare_face": "each element's outermost atom lies at a depth of 0.0 Å for S, 0.6 Å for Ag and 1.0 Å for Cu", "hse06_gap_eV": 1.13, "r2scan_rvv10_gap_without_spin_orbit_coupling_eV": 0.47, "spin_orbit_coupling_included": true, "bare_ionisation_energy_eV": 5.38, "bare_electron_affinity_eV": 4.25}, "film": {"formula": "Cu2CdSiSe4", "space_group": "Pmn2_1", "lattice_lengths_A": [7.989, 6.775, 6.556], "face": "(010)", "cells_in_the_ending": 1, "outer_planes_before_relaxing": "Cu₂Se₂, SiSe at 1.0 Å, CdSe at 1.3 Å", "on_the_relaxed_bare_face": "each element's outermost atom lies at a depth of 0.0 Å for Se, 0.8 Å for Cu, 1.1 Å for Si and 1.3 Å for Cd", "note": "The lattice lengths are the unstrained crystal's, and the bare levels the strained film's.", "hse06_gap_eV": 1.57, "r2scan_rvv10_gap_without_spin_orbit_coupling_eV": 0.8, "spin_orbit_coupling_included": true, "bare_ionisation_energy_eV": 5.59, "bare_electron_affinity_eV": 4.01}, "fit": "1 cell of Cu₂CdSiSe₄(010) on 1 of AgCuS(100), with [001] along [010], in 54.5 Å² and 136 atoms; the film is strained by +2.5% and +1.6% in the plane and −1.7% along its normal", "values": {"valence_offset_eV": -0.46, "conduction_offset_eV": -0.02, "work_of_separation_J_per_m2": 0.47, "shortest_distance_across_A": 2.31, "interface_dipole_eV": -0.26, "alignment": "between types I and II, as the two conduction edges are nearly level"}, "standard_errors": {}, "definitions": {"valence_offset_eV": "The film's valence edge less the substrate's.", "conduction_offset_eV": "The film's conduction edge less the substrate's.", "work_of_separation_J_per_m2": "The energy to part the interface into two relaxed slabs, with the film still strained.", "shortest_distance_across_A": "The shortest distance between an atom of the substrate and one of the film.", "interface_dipole_eV": "How far joining raises the film's levels against the substrate's, from where a common vacuum level puts them."}, "search": ["the learned potential PET-MAD, with D3's dispersion, relaxed 32 placings, and has a work of separation of 0.52 J/m² for this one", "AgCuS ends, before relaxing and in one cell of its face, in Ag₂Cu₂S₂, Ag₂Cu₂S₂ at 2.0 Å", "Cu₂CdSiSe₄ ends, before relaxing and in one cell of its face, in Cu₂Se₂, SiSe at 1.0 Å, CdSe at 1.3 Å"], "other_endings": [], "bonding": "shortest distance across 2.31 Å (Cu–S, the film's atom first); contacts within 1.17 times their covalent radii and 0.7 Å of both atoms' shortest: Cu–S 3.7 per nm² at 2.31–2.33 Å, Se–Cu 3.7 per nm² at 2.39–2.44 Å, Cu–Ag 3.7 per nm² at 2.77–2.80 Å", "structure": {"cell_A": [[6.718, 0.0, 0.0], [0.0, 8.112, 0.0], [0.0, 0.0, 64.0]], "symbols": "Ag Ag Cu Cu S S Ag Ag Cu Cu S S Ag Ag Cu Cu S S Ag Ag Cu Cu S S Ag Ag Cu Cu S S Ag Ag Cu Cu S S Ag Ag Cu Cu S S Ag Ag Cu Cu S S Ag Ag Cu Cu S S Ag Ag Cu Cu S S Ag Ag Cu Cu S S Ag Ag Cu Cu S S Se Se Cu Cu Se Si Cd Se Se Cd Si Se Cu Cu Se Se Se Se Cu Cu Se Si Cd Se Se Cd Si Se Cu Cu Se Se Se Se Cu Cu Se Si Cd Se Se Cd Si Se Cu Cu Se Se Se Se Cu Cu Se Si Cd Se Se Cd Si Se Cu Cu Se Se", "substrate_atoms": 72, "positions_from_the_learned_potential_A": [[3.38, 4.06, 8.27], [3.35, 8.11, 8.29], [0.24, 6.07, 8.7], [6.48, 2.03, 8.71], [2.16, 6.08, 7.74], [4.56, 2.02, 7.75], [6.67, 4.05, 10.37], [0.05, 8.1, 10.35], [2.53, 6.08, 9.95], [4.18, 2.03, 9.96], [5.28, 6.11, 10.07], [1.44, 2.05, 10.08], [3.36, 4.06, 11.9], [3.37, 8.11, 11.87], [6.36, 6.09, 12.07], [0.34, 2.03, 12.07], [1.97, 6.09, 12.1], [4.74, 2.03, 12.1], [0.0, 4.06, 14.04], [0.0, 0.0, 14.04], [3.08, 6.08, 14.04], [3.64, 2.03, 14.04], [5.36, 6.08, 14.04], [1.36, 2.03, 14.04], [3.36, 4.06, 16.01], [3.36, 0.0, 16.01], [6.44, 6.08, 16.01], [0.28, 2.03, 16.01], [2.0, 6.08, 16.01], [4.72, 2.03, 16.01], [0.0, 4.06, 17.97], [0.0, 0.0, 17.97], [3.08, 6.08, 17.97], [3.64, 2.03, 17.97], [5.36, 6.08, 17.97], [1.36, 2.03, 17.97], [3.36, 4.06, 19.94], [3.36, 0.0, 19.94], [6.44, 6.08, 19.94], [0.28, 2.03, 19.94], [2.0, 6.08, 19.94], [4.72, 2.03, 19.94], [0.0, 4.06, 21.91], [0.0, 0.0, 21.91], [3.08, 6.08, 21.91], [3.64, 2.03, 21.91], [5.36, 6.08, 21.91], [1.36, 2.03, 21.91], [3.36, 4.06, 23.87], [3.36, 0.0, 23.87], [6.44, 6.08, 23.87], [0.28, 2.03, 23.87], [2.0, 6.08, 23.87], [4.72, 2.03, 23.87], [0.45, 4.16, 25.79], [6.44, 0.01, 25.78], [3.03, 6.03, 25.87], [3.65, 1.96, 25.84], [5.36, 5.91, 25.84], [1.39, 1.86, 25.76], [2.78, 3.91, 27.69], [3.94, 7.95, 27.66], [6.48, 6.15, 27.78], [0.15, 2.08, 27.58], [2.1, 6.27, 27.91], [4.65, 2.25, 27.83], [0.46, 4.04, 29.49], [6.0, 0.26, 29.61], [3.48, 5.8, 29.59], [3.59, 1.76, 29.68], [5.7, 5.97, 29.89], [1.26, 1.76, 29.49], [6.46, 1.34, 56.25], [6.46, 5.78, 56.26], [4.25, 1.44, 55.49], [4.25, 5.67, 55.49], [2.89, 7.61, 55.52], [0.57, 7.62, 55.17], [0.56, 3.57, 54.98], [3.29, 3.55, 54.97], [6.69, 7.62, 52.94], [4.0, 7.61, 53.03], [3.95, 3.56, 52.78], [6.25, 3.56, 52.52], [0.64, 1.52, 51.83], [0.64, 5.6, 51.83], [3.06, 1.72, 51.73], [3.07, 5.4, 51.73], [6.42, 1.34, 49.59], [6.43, 5.77, 49.59], [4.0, 1.54, 49.48], [4.0, 5.58, 49.49], [2.9, 7.61, 48.74], [0.59, 7.61, 48.51], [0.63, 3.56, 48.34], [3.32, 3.56, 48.35], [6.68, 7.61, 46.3], [3.99, 7.61, 46.31], [3.95, 3.56, 46.14], [6.26, 3.56, 45.92], [0.64, 1.52, 45.17], [0.64, 5.6, 45.17], [3.06, 1.72, 45.07], [3.07, 5.4, 45.07], [6.42, 1.34, 42.93], [6.43, 5.77, 42.93], [4.0, 1.54, 42.82], [4.0, 5.58, 42.83], [2.9, 7.61, 42.08], [0.59, 7.61, 41.85], [0.63, 3.56, 41.68], [3.32, 3.56, 41.69], [6.68, 7.61, 39.64], [3.99, 7.61, 39.65], [3.95, 3.56, 39.48], [6.26, 3.56, 39.26], [0.64, 1.52, 38.51], [0.64, 5.6, 38.51], [3.06, 1.72, 38.4], [3.07, 5.4, 38.4], [6.42, 1.34, 36.27], [6.43, 5.77, 36.27], [4.02, 1.55, 36.19], [4.01, 5.6, 36.15], [2.89, 7.64, 35.48], [0.59, 7.62, 35.19], [0.63, 3.56, 35.04], [3.3, 3.56, 35.1], [6.68, 7.63, 32.97], [4.04, 7.26, 33.13], [3.91, 3.46, 32.89], [6.2, 3.46, 32.66], [0.65, 1.47, 31.69], [0.27, 5.55, 31.78], [3.19, 1.5, 32.01], [2.8, 5.24, 31.86]], "relaxed_positions_A": [[3.38, 4.06, 8.27], [3.35, 8.11, 8.29], [0.24, 6.07, 8.7], [6.48, 2.03, 8.71], [2.16, 6.08, 7.74], [4.56, 2.02, 7.75], [6.67, 4.05, 10.37], [0.05, 8.1, 10.35], [2.53, 6.08, 9.95], [4.18, 2.03, 9.96], [5.28, 6.11, 10.07], [1.44, 2.05, 10.08], [3.36, 4.06, 11.9], [3.37, 8.11, 11.87], [6.36, 6.09, 12.07], [0.34, 2.03, 12.07], [1.97, 6.09, 12.1], [4.74, 2.03, 12.1], [0.0, 4.06, 14.04], [0.0, 0.0, 14.04], [3.08, 6.08, 14.04], [3.64, 2.03, 14.04], [5.36, 6.08, 14.04], [1.36, 2.03, 14.04], [3.36, 4.06, 16.01], [3.36, 0.0, 16.01], [6.44, 6.08, 16.01], [0.28, 2.03, 16.01], [2.0, 6.08, 16.01], [4.72, 2.03, 16.01], [0.0, 4.06, 17.97], [0.0, 0.0, 17.97], [3.08, 6.08, 17.97], [3.64, 2.03, 17.97], [5.36, 6.08, 17.97], [1.36, 2.03, 17.97], [3.36, 4.06, 19.94], [3.36, 0.0, 19.94], [6.44, 6.08, 19.94], [0.28, 2.03, 19.94], [2.0, 6.08, 19.94], [4.72, 2.03, 19.94], [0.0, 4.06, 21.91], [0.0, 0.0, 21.91], [3.08, 6.08, 21.91], [3.64, 2.03, 21.91], [5.36, 6.08, 21.91], [1.36, 2.03, 21.91], [3.36, 4.06, 23.87], [3.36, 0.0, 23.87], [6.44, 6.08, 23.87], [0.28, 2.03, 23.87], [2.0, 6.08, 23.87], [4.72, 2.03, 23.87], [0.44, 4.14, 25.83], [6.42, 0.02, 25.82], [3.05, 6.01, 25.86], [3.65, 1.96, 25.85], [5.39, 5.9, 25.85], [1.38, 1.85, 25.76], [2.79, 3.89, 27.67], [3.93, 7.97, 27.66], [6.49, 6.17, 27.79], [0.17, 2.05, 27.6], [2.13, 6.28, 27.9], [4.65, 2.25, 27.83], [0.48, 4.05, 29.45], [5.98, 0.26, 29.63], [3.49, 5.77, 29.59], [3.56, 1.76, 29.68], [5.71, 5.97, 29.88], [1.24, 1.76, 29.53], [6.45, 1.35, 56.29], [6.45, 5.79, 56.3], [4.25, 1.45, 55.52], [4.25, 5.67, 55.53], [2.89, 7.62, 55.56], [0.56, 7.62, 55.21], [0.55, 3.57, 55.02], [3.28, 3.56, 55.01], [6.68, 7.62, 52.98], [3.99, 7.62, 53.07], [3.95, 3.56, 52.81], [6.25, 3.56, 52.56], [0.63, 1.52, 51.87], [0.64, 5.6, 51.87], [3.06, 1.72, 51.76], [3.06, 5.4, 51.76], [6.42, 1.35, 49.63], [6.42, 5.78, 49.63], [3.99, 1.55, 49.52], [4.0, 5.58, 49.52], [2.9, 7.62, 48.77], [0.58, 7.62, 48.55], [0.63, 3.56, 48.38], [3.31, 3.57, 48.39], [6.67, 7.62, 46.34], [3.99, 7.62, 46.35], [3.94, 3.56, 46.18], [6.25, 3.56, 45.96], [0.63, 1.52, 45.21], [0.64, 5.6, 45.21], [3.06, 1.72, 45.1], [3.06, 5.4, 45.1], [6.42, 1.35, 42.96], [6.42, 5.78, 42.97], [3.99, 1.55, 42.86], [4.0, 5.58, 42.86], [2.9, 7.62, 42.11], [0.58, 7.62, 41.89], [0.63, 3.56, 41.72], [3.31, 3.57, 41.73], [6.67, 7.62, 39.68], [3.99, 7.62, 39.69], [3.94, 3.56, 39.52], [6.25, 3.56, 39.29], [0.63, 1.52, 38.54], [0.64, 5.6, 38.55], [3.06, 1.72, 38.44], [3.06, 5.4, 38.44], [6.42, 1.35, 36.3], [6.42, 5.78, 36.31], [4.01, 1.54, 36.21], [4.01, 5.6, 36.19], [2.89, 7.63, 35.49], [0.58, 7.62, 35.22], [0.62, 3.57, 35.07], [3.29, 3.56, 35.13], [6.67, 7.62, 32.99], [4.03, 7.29, 33.11], [3.91, 3.47, 32.92], [6.2, 3.47, 32.68], [0.64, 1.49, 31.74], [0.28, 5.54, 31.77], [3.16, 1.52, 32.02], [2.8, 5.25, 31.87]], "largest_force_eV_per_A": 0.025}, "run_times": ["structure search with the learned potential PET-MAD and D3 (136 atoms): 211 s on 16 vCPUs (Intel Xeon).", "r²SCAN+rVV10 potentials and edges of a bulk crystal in our DFT code, 2 runs (6 to 16 atoms): 9 s each on 16 vCPUs (AMD EPYC).", "HSE06 band edges of a bulk crystal in our DFT code, 2 runs (6 to 16 atoms): 13 to 16 s each on 16 vCPUs (AMD EPYC).", "r²SCAN+rVV10 relaxation of a slab in our DFT code, 3 runs (64 to 136 atoms): 132 to 573 s each on 16 vCPUs (AMD EPYC, Intel Xeon).", "r²SCAN+rVV10 single point of a slab in our DFT code, 3 runs (64 to 136 atoms): 93 to 416 s each on 16 vCPUs (AMD EPYC)."]}